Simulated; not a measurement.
{"formula": "FrBS2", "space_group": "R-3c", "property": "orbital make-up of the electronic states", "method": {"name": "r²SCAN+rVV10, with Löwdin's projections of the states", "program": "our DFT code", "known_error": "In our tests on 61 crystals, our DFT code and VASP agreed within 0.05 eV on a centre and 1 point on a share nine times in ten, but another choice of orbitals often changes a share by 10 to 60% of itself, and typically moves a centre by 0.1 eV, or by 0.3 for an early metal's d and 0.7 for a metal's p."}, "notes": ["Our DFT code projects the states on free atoms' orbitals, made orthogonal by Löwdin's method, and our own script averages over energy, so counts and shares are approximate.", "A shell's centre is the mean energy of the middle 80% of its filled states, over all its element's atoms, and its marks are the means around their 10% and 90% points. Its count includes its share of the bonds, so a formally empty shell has one too.", "Energies are from the valence-band top, and states are counted down to −17 eV. A shell may have gaps between its marks, so its centre is a mean and needn't be a level. Weight in a distant band can pull a mark far out, and the centre too.", "The shares of the highest filled and the lowest empty state are means over any states that are degenerate with them. Those within 0.3 eV can differ, since a flatter band nearby can outweigh that state.", "The rest of the states lies in shells that aren't named, such as most elements' outer s, or in no orbital, as between the atoms. Most metals' empty p shells aren't projected on, so their neighbours' counts and shares take in part of that weight.", "The values leave out spin–orbit coupling.", "The remaining notes are on the crystal's structure and ground state.", "Nearly all the compounds of Fr from which the hull is built are copies of like elements' compounds, so a missing competing phase is likelier than usual.", "The gap in r²SCAN+rVV10 is typically 20 to 30% too narrow, by our tests."], "structure": {"cell": {"a": 16.609, "c": 9.397}, "sites": [["Fr", "18e", 0.442, 0, 0.25], ["B", "18e", 0.1084, 0, 0.25], ["S", "18e", 0.2152, 0, 0.25], ["S", "18e", 0.8878, 0, 0.25]], "relaxed_in": "r²SCAN+rVV10", "starting_structure": "a guess, made by putting other elements into another crystal's structure, with its cell estimated from like compounds, by learned potentials and a fit to DFT's volumes"}, "values": {"filled_shells": {"B 2p": {"electrons_per_atom": 2.3, "centre_eV": null, "lower_mark_eV": null, "upper_mark_eV": -2.1}, "S 3p": {"electrons_per_atom": 4.6, "centre_eV": -2.21, "lower_mark_eV": -6.2, "upper_mark_eV": -0.4}}, "shares_within_0.3_eV_of_the_valence_band_top_percent": {"S 3p": 94, "B 2p": 1, "the rest": 6}, "shares_within_0.3_eV_of_the_conduction_band_bottom_percent": {"B 2p": 59, "S 3p": 23, "the rest": 17}, "shares_of_the_highest_filled_state_percent": {"S 3p": 97, "the rest": 3}, "shares_of_the_lowest_empty_state_percent": {"B 2p": 58, "S 3p": 22, "the rest": 20}}, "ground_state": {"method": "r²SCAN+rVV10", "program": "our DFT code", "energy_above_hull_meV_per_atom": 0, "magnetic_order": "none"}, "notes_on_the_results": {"notes": ["Part of B 2p lies far down, among the s bands, which pull its lower mark down to −12.9 eV, and can pull its centre too, which comes out at −5.92 eV, so neither is given as a value."]}, "run_times": {"this_property": ["Our DFT code, r²SCAN+rVV10 single point with density of states (24 atoms, 4×4×4 k-mesh, 7×7×7 k-mesh for the density of states): 80 s on 16 vCPUs (Intel Xeon)."]}}